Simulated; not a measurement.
{"series": "Wet etching by HF₂⁻, with 3 further water molecules: Si(OH)–NHSiH₃, with OH or NHSiH₃ on the centre", "what_changes": "the number of NHSiH₃ groups on the centre", "about": "These values are gathered from the members' own records, and the series may have further members that aren't given here. A pair of members is compared in the methods that have both. The methods disagree on it if two put it in opposite orders, each by more than any stated margin, and it's otherwise too close to tell if one is within that margin. Signs are counted likewise. A percentage is null where the mean size is within the margin. Agreement between methods doesn't show that they're right.", "quantities": [{"quantity": "the free-energy barrier at 25 °C, in kJ/mol, as the largest rise from the separate reactants, their complex or an intermediate", "methods_and_checks": ["Each cluster is a free molecule, whose name gives the bond that breaks after a dash, or as atoms 1 and 2 of its SMILES, and one step's rate isn't a film's etch rate. The functionals' values are def2-TZVPD single points by PySCF 2.15.1, in SMD water unless another continuum is named, on B3LYP-D4's structures, which a learned potential proposed, and with B3LYP-D4's vibrations. Any CCSD(T) is Psi4 1.11's DLPNO, with MP2's correction to the basis limit and ωB97M-V's solvation. The separate reactants are the cluster alone, and the etchant with its waters, each at 1 mol/L but for water, which is pure. Every method's barrier is along the path whose top is the lowest found by ωB97M-V, though it may start from a minimum beside that path, and every method's highest free energy is on that same path, which needn't be the lowest by the other methods. These calculations missed their check against measurements. ωB97M-V's barriers are 13 kJ/mol (17%) off on average for molecules in water, and order 49 of 53 clearly different pairs rightly, but its differences are about as far off as the measured ones are large. Against films' etch rates it's 27 kJ/mol (30%) off for Si, Ge and their compounds, and 44 (54%) too low for metals' oxides. It orders only 24 of 35 clear pairs of films rightly, and wrongly makes nitride faster than silica in dilute HF, and Ge slower than Si in H₂O₂."], "members": [{"member": "Si(OH)₃–NHSiH₃", "note": "Associative.", "ωB97M-V": 66.3, "PBE0-D3(BJ)": 60.8, "r²SCAN-D4": 45.4, "LC-ωPBE-D3(BJ)": 69.0, "CCSD(T)": 76.8, "ωB97M-V in C-PCM": 66.6}, {"member": "Si(NHSiH₃)(OH)₂–NHSiH₃", "note": "Associative.", "ωB97M-V": 63.7, "PBE0-D3(BJ)": 62.8, "r²SCAN-D4": 51.8, "LC-ωPBE-D3(BJ)": 68.8, "ωB97M-V in C-PCM": 66.1}, {"member": "Si(NHSiH₃)₂(OH)–NHSiH₃", "note": "Associative.", "ωB97M-V": 63.6, "PBE0-D3(BJ)": 65.8, "r²SCAN-D4": 53.6, "LC-ωPBE-D3(BJ)": 71.1, "CCSD(T)": 73.3, "ωB97M-V in C-PCM": 64.8}], "agreement": {"margin": 4.0, "all methods": {"on_each_member's_sign": {"agree": 3, "disagree": 0}, "on_each_pair's_order": {"agree": 0, "disagree": 0, "too_close_to_tell": 3}}, "PBE0-D3(BJ) against ωB97M-V": {"on_each_member's_sign": {"agree": 3, "disagree": 0}, "on_each_pair's_order": {"agree": 0, "disagree": 0, "too_close_to_tell": 3}, "mean_difference": -1.4, "mean_absolute_difference_as_percent_of_the_mean_size": 4.4, "mean_absolute_difference_in_changes_between_members_as_percent_of_their_mean_size": null}, "r²SCAN-D4 against ωB97M-V": {"on_each_member's_sign": {"agree": 3, "disagree": 0}, "on_each_pair's_order": {"agree": 0, "disagree": 0, "too_close_to_tell": 3}, "mean_difference": -14.3, "mean_absolute_difference_as_percent_of_the_mean_size": 22.1, "mean_absolute_difference_in_changes_between_members_as_percent_of_their_mean_size": null}, "LC-ωPBE-D3(BJ) against ωB97M-V": {"on_each_member's_sign": {"agree": 3, "disagree": 0}, "on_each_pair's_order": {"agree": 0, "disagree": 0, "too_close_to_tell": 3}, "mean_difference": 5.1, "mean_absolute_difference_as_percent_of_the_mean_size": 7.9, "mean_absolute_difference_in_changes_between_members_as_percent_of_their_mean_size": null}, "ωB97M-V in C-PCM against ωB97M-V": {"on_each_member's_sign": {"agree": 3, "disagree": 0}, "on_each_pair's_order": {"agree": 0, "disagree": 0, "too_close_to_tell": 3}, "mean_difference": 1.3, "mean_absolute_difference_as_percent_of_the_mean_size": 2.0, "mean_absolute_difference_in_changes_between_members_as_percent_of_their_mean_size": null}, "CCSD(T) against ωB97M-V": {"on_each_member's_sign": {"agree": 2, "disagree": 0}, "on_each_pair's_order": {"agree": 0, "disagree": 0, "too_close_to_tell": 1}, "mean_difference": 10.1, "mean_absolute_difference_as_percent_of_the_mean_size": 15.6, "mean_absolute_difference_in_changes_between_members_as_percent_of_their_mean_size": null}}}, {"quantity": "the path's highest free energy above the separate reactants at 25 °C, in kJ/mol", "methods_and_checks": ["Each cluster is a free molecule, whose name gives the bond that breaks after a dash, or as atoms 1 and 2 of its SMILES, and one step's rate isn't a film's etch rate. The functionals' values are def2-TZVPD single points by PySCF 2.15.1, in SMD water unless another continuum is named, on B3LYP-D4's structures, which a learned potential proposed, and with B3LYP-D4's vibrations. Any CCSD(T) is Psi4 1.11's DLPNO, with MP2's correction to the basis limit and ωB97M-V's solvation. The separate reactants are the cluster alone, and the etchant with its waters, each at 1 mol/L but for water, which is pure. Every method's barrier is along the path whose top is the lowest found by ωB97M-V, though it may start from a minimum beside that path, and every method's highest free energy is on that same path, which needn't be the lowest by the other methods. These calculations missed their check against measurements. ωB97M-V's barriers are 13 kJ/mol (17%) off on average for molecules in water, and order 49 of 53 clearly different pairs rightly, but its differences are about as far off as the measured ones are large. Against films' etch rates it's 27 kJ/mol (30%) off for Si, Ge and their compounds, and 44 (54%) too low for metals' oxides. It orders only 24 of 35 clear pairs of films rightly, and wrongly makes nitride faster than silica in dilute HF, and Ge slower than Si in H₂O₂."], "members": [{"member": "Si(OH)₃–NHSiH₃", "ωB97M-V": 66.3, "PBE0-D3(BJ)": 60.8, "r²SCAN-D4": 45.4, "LC-ωPBE-D3(BJ)": 69.0, "CCSD(T)": 76.8, "ωB97M-V in C-PCM": 66.6}, {"member": "Si(NHSiH₃)(OH)₂–NHSiH₃", "ωB97M-V": 63.7, "PBE0-D3(BJ)": 62.8, "r²SCAN-D4": 51.8, "LC-ωPBE-D3(BJ)": 68.8, "ωB97M-V in C-PCM": 66.1}, {"member": "Si(NHSiH₃)₂(OH)–NHSiH₃", "ωB97M-V": 63.6, "PBE0-D3(BJ)": 65.8, "r²SCAN-D4": 53.6, "LC-ωPBE-D3(BJ)": 71.1, "CCSD(T)": 73.3, "ωB97M-V in C-PCM": 64.8}], "agreement": {"margin": 4.0, "all methods": {"on_each_member's_sign": {"agree": 3, "disagree": 0}, "on_each_pair's_order": {"agree": 0, "disagree": 0, "too_close_to_tell": 3}}, "PBE0-D3(BJ) against ωB97M-V": {"on_each_member's_sign": {"agree": 3, "disagree": 0}, "on_each_pair's_order": {"agree": 0, "disagree": 0, "too_close_to_tell": 3}, "mean_difference": -1.4, "mean_absolute_difference_as_percent_of_the_mean_size": 4.4, "mean_absolute_difference_in_changes_between_members_as_percent_of_their_mean_size": null}, "r²SCAN-D4 against ωB97M-V": {"on_each_member's_sign": {"agree": 3, "disagree": 0}, "on_each_pair's_order": {"agree": 0, "disagree": 0, "too_close_to_tell": 3}, "mean_difference": -14.3, "mean_absolute_difference_as_percent_of_the_mean_size": 22.1, "mean_absolute_difference_in_changes_between_members_as_percent_of_their_mean_size": null}, "LC-ωPBE-D3(BJ) against ωB97M-V": {"on_each_member's_sign": {"agree": 3, "disagree": 0}, "on_each_pair's_order": {"agree": 0, "disagree": 0, "too_close_to_tell": 3}, "mean_difference": 5.1, "mean_absolute_difference_as_percent_of_the_mean_size": 7.9, "mean_absolute_difference_in_changes_between_members_as_percent_of_their_mean_size": null}, "ωB97M-V in C-PCM against ωB97M-V": {"on_each_member's_sign": {"agree": 3, "disagree": 0}, "on_each_pair's_order": {"agree": 0, "disagree": 0, "too_close_to_tell": 3}, "mean_difference": 1.3, "mean_absolute_difference_as_percent_of_the_mean_size": 2.0, "mean_absolute_difference_in_changes_between_members_as_percent_of_their_mean_size": null}, "CCSD(T) against ωB97M-V": {"on_each_member's_sign": {"agree": 2, "disagree": 0}, "on_each_pair's_order": {"agree": 0, "disagree": 0, "too_close_to_tell": 1}, "mean_difference": 10.1, "mean_absolute_difference_as_percent_of_the_mean_size": 15.6, "mean_absolute_difference_in_changes_between_members_as_percent_of_their_mean_size": null}}}]}